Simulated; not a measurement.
{"formula": "K4Cu3O6", "space_group": "C2/m", "property": "band gap", "method": {"name": "HSE06, without phonons or spin–orbit coupling", "program": "dft", "known_error": "We have no test on such magnets, and in our tests on 44 magnetic insulators of 3d metals HSE06 missed the measured gap by 0.7 eV on average."}, "notes": ["The least direct gap is taken within one spin.", "HSE06 can hold up moments and open a false gap in a compound of more than divalent copper that is really a metal.", "Coordinates of k are in the reciprocal axes of the conventional cell.", "The remaining notes are on the crystal's structure and ground state.", "Without a U, r²SCAN can turn an insulating oxide or halide with moments into a metal.", "r²SCAN can give a metal moments that are too large, or that the real one lacks, and can choose the wrong order."], "structure": {"cell": {"a": 8.93, "b": 6.102, "c": 7.859, "beta": 92.85}, "sites": [["K", "4i", 0.3196, 0, 0.6221], ["K", "4i", 0.3511, 0, 0.1087], ["Cu", "2a", 0, 0, 0], ["Cu", "4i", 0.0391, 0, 0.328], ["O", "4h", 0, 0.1999, 0.5], ["O", "8j", 0.0734, 0.2035, 0.1549]], "relaxed_in": "r²SCAN", "starting_structure": "a guess, made by putting other elements into another crystal's structure, and relaxing or resizing it with learned potentials"}, "values": {"band_gap_eV": 0.76, "gap_type": "indirect", "valence_top_at": "zone-boundary point k = (1, 0, −0.5)", "conduction_bottom_at": "zone-boundary point k = (0.5, 0.5, −0.5)", "least_direct_gap_eV": 0.86, "least_direct_gap_at": "zone-boundary point k = (1, 0, −0.5)", "sizes_of_the_largest_moments_within_atomic_spheres_μB": {"Cu": 0.42}}, "ground_state": {"method": "r²SCAN", "program": "dft", "energy_above_hull_meV_per_atom": 0, "band_gap_eV": 0.0, "magnetic_order": "ferromagnetic"}, "notes_on_the_results": {"notes": ["Both edges belong to the majority spin.", "The structure was relaxed as a metal's, since r²SCAN leaves it no gap."]}, "run_times": {"this_property": ["HSE06 single point with band energies, 3 runs (13 atoms, 75 k-points, spin-polarised): from 43 s (bands at 5 k-points) to 2.2 min (bands at 9 k-points) on 16 vCPUs, summing to 4.7 min.", "PBEsol+U single point, 2 runs (13 atoms, 16 k-points, spin-polarised): 8 to 24 s each on 4 vCPUs (Intel Xeon).", "PBEsol+U search for the lowest filling of the orbitals (13 atoms, 16 k-points, spin-polarised, light settings): 2.7 min on 4 vCPUs (Intel Xeon).", "Together these used 88 vCPU-minutes."]}}